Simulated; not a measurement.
{"title": "Electromigration barriers: the Lu interstitial in Al3Lu", "crystal": {"formula": "Al3Lu", "structure": "L12", "space group": "Pm-3m (221)", "r²SCAN conventional cell's edges in Å, and its angles": [4.16, 4.16, 4.16, 90.0, 90.0, 90.0]}, "method": "Plane-wave PAW DFT in our DFT code, in a periodic cell of 128 sites, at the perfect crystal's lattice at 0 K, with no spin–orbit coupling or zero-point energy. The learned potential PET-MAD proposed the starting structures, and gives none of the values. Structures and vibrations are r²SCAN's, without spin, with 0.25 eV of Gaussian smearing and k-points about 0.22 Å⁻¹ apart. Energies are single points on an interpolated mesh that is three times as fine, extrapolated from 0.15 eV of smearing to none, each with a search for lower electronic and magnetic states at 0.38 Å⁻¹. PBEsol and RPBE take those structures, scaled to their own volumes of the crystal. The smooth cutoff's middle is 360 eV in r²SCAN and 360 eV in the others. Each energy is corrected to zero pressure, by r²SCAN's stress and bulk modulus. In our usual cell, of 108 sites, the defect came too near its own image, so the whole search was repeated in this wider one. The runs below include every cell's, and our tests of size began from the usual cells. The chemical potentials, and the isolated defects of its binding energy, come from a bulk cell of 108 sites, with this defect's own free energy taken from the wider one. The vibrations of form 2 were run separately, in 1 minute on an H100, and aren't among its listed runs.", "lab_check": "This method missed its lab check. The main method differed from the measured values of 12 energies of vacancies' formation and migration by 12% on average; 5 elements' activation energies of self-diffusion by 3% on average; 5 elements' diffusion coefficients at high temperatures by a factor of 6.9 on average (all too low); 7 tracers' activation energies in compounds by 27% on average (5 too high); and 4 tracers' diffusion coefficients in compounds by a factor of 110 on average (all too low). Those are in Al, Co, Cu, Mo, MoSi2, Ni2Si, Ni3Al, NiAl, TiAl and W, and we found no firm value for Ru, Rh or Ir. Only the compounds' tracers were outside our limits. Compounds were taken as exactly stoichiometric, though a slight excess of one element can move their energies by more than these misses.", "our_tests": "In r²SCAN, in five or six crystals of high symmetry, cells of over twice the size moved 24 single defects' formation energies by 2% on average (0.13 eV at most), and 10 vacancies' barriers by 2% (0.08 eV). One of those cells' 9 searches for an interstitial missed its lowest form, by 0.2 eV. Denser k-points moved such energies by under 1% on average, and prefactors by up to threefold. A second search, on another potential, repeated 20 of 20 defects' barriers, and VASP's single points differed on 13 by under 1% on average (0.04 eV at most). A search can still miss a lower form or route. ", "about": "As this defect travels it carries 1 Lu atom with it. A migration barrier is the highest saddle of the lowest route found on which the defect advances without end, over the lowest form that has the same atoms, which needn't lie on that route. How much it carries depends on its number too, so the activation energy adds its formation energy, with atoms taken from or given to the bulk. That is an effective energy at 300 °C, with the chemical potentials that the bulk's single defects set at the exact composition. Rates are from classical harmonic transition-state theory, with the forms in equilibrium with each other, and are poor for barriers under about 0.15 eV. All methods use r²SCAN's vibrations of all the free atoms, in which any mode under 1.0 THz counts as that, but for a saddle's unstable one. Diffusion is that of a walk on the listed hops. A hop with no prefactor of its own takes that of r²SCAN's limiting one, and a form with no vibrations of its own takes the entropy of r²SCAN's lowest. The walk's count of parallel paths can be threefold off. The temperatures stand for a working chip, an accelerated test and the hottest step in making its wiring, at zero pressure. The current's force isn't calculated here. Lengths are in Å, volumes in Å³, charges in e and moments in μB. Bader charges are rough, and are left out where the program found their basins unstable. In r²SCAN the Lu interstitial rests at 0 K as Lu on Al's site and Al interstitial, which is 0.04 eV lower, and its barrier counts from there.", "search": {"about": "The potential tried the extra atom's hops, alone and in exchange with a neighbour. The defect could have at most two further misplaced atoms or empty sites, within about 5 Å. It sought no saddle over 7 eV. r²SCAN screened the likely hops by single points, and refined the lowest routes by climbing-image elastic bands.", "on the potential": {"forms": 7, "elastic bands": 81}, "in r²SCAN": {"single points": 14, "relaxations": 6, "elastic bands": 5}}, "effective formation energy of its lowest form, eV": {"r²SCAN": 3.73, "PBEsol": 3.65, "RPBE": 3.06, "spread": "0.67 eV, or 19% of their mean size"}, "binding energy of form 1 against its parts far apart (Lu on Al's site and Al interstitial), in eV, positive if bound": {"r²SCAN": 0.53, "PBEsol": 0.54, "RPBE": 0.45}, "supercell": [[8.3198, 8.3198, 8.3198], [8.3198, -8.3198, -8.3198], [-8.3198, 8.3198, -8.3198]], "perfect crystal, in r²SCAN": {"Al": {"mean Bader charge": -0.38, "mean Bader volume": 18.9}, "Lu": {"mean Bader charge": 1.15, "mean Bader volume": 15.3}}, "forms, with energies over each method's lowest": [{"form": 1, "energy, eV": {"r²SCAN": 0.0, "PBEsol": 0.0, "RPBE": 0.04}, "in r²SCAN": {"parts": [{"part": "Lu on Al's site", "neighbours": {"Al": "1 at 2.90, 4 at 3.01, 4 at 3.04", "Lu": "4 at 3.07"}}, {"part": "Al interstitial", "neighbours": {"Al": "1 at 2.45, 4 at 2.57, 1 at 2.90", "Lu": "4 at 3.10"}}], "dumbbell": "Al and Al share Al's site, 2.45 Å apart along about ⟨100⟩.", "the parts' distances from each other, from an antisite's lattice site": [5.49], "other atoms far off any site, with that distance": [["Al", 1.13]], "structure": {"elements, in order": "Al96Lu33", "positions": [[-2.1807, 6.24, -8.6169], [-2.1806, 3.863, -6.2399], [4.0906, -2.0799, -10.3733], [-2.1806, 6.24, -3.863], [-2.0611, 4.1354, -2.0598], [4.1589, 2.1019, -10.3779], [-2.0612, 10.42, -4.1354], [-2.0611, 8.3445, -2.0598], [-0.0017, 2.1045, -10.3754], [2.0585, 2.0947, -12.4788], [2.0585, 0.0011, -10.3852], [-0.0166, 2.0356, -6.2399], [2.0726, 2.0634, -8.3529], [2.0817, 0.0125, -6.2399], [-0.0017, 2.1044, -2.1044], [2.0726, 2.0634, -4.1269], [2.0585, 0.0011, -2.0947], [8.3223, -6.2423, -6.2399], [2.0586, 2.0947, -0.0011], [-6.243, 8.322, -6.2399], [1.326, 6.24, -6.2399], [2.1646, 6.2399, -8.6695], [2.1646, 3.8103, -6.2399], [-0.0166, 6.24, -2.0356], [2.1645, 6.2399, -3.8102], [2.0726, 4.1269, -2.0634], [8.3181, -2.0799, -6.2399], [2.0817, 6.2399, -0.0125], [2.0704, 4.1899, 2.0799], [-0.0017, 10.3754, -2.1045], [2.0726, 10.4165, -4.1269], [2.0726, 8.353, -2.0634], [8.3223, 2.0825, -6.2399], [2.0586, 10.3852, -0.0011], [2.0704, 8.29, 2.0799], [8.3371, 6.2399, -6.2399], [-6.243, 6.2399, -8.3219], [2.0768, 12.4778, 2.0799], [4.1579, -2.0799, -6.2399], [6.2407, -2.0799, -8.3235], [6.2399, -4.137, -6.2399], [4.0906, -2.0799, -2.1065], [6.2406, -2.0799, -4.1563], [-2.0612, 4.1354, -10.42], [4.227, 2.047, -6.2399], [6.243, 2.0803, -8.3212], [6.2399, -0.0227, -6.2399], [4.1589, 2.102, -2.1019], [6.243, 2.0804, -4.1587], [6.2587, 0.0246, -2.1002], [4.0906, 2.1065, 2.0799], [6.2587, 2.1002, -0.0246], [-1.1278, 6.24, -6.2399], [4.225, 6.2399, -6.24], [6.2576, 6.2399, -8.3213], [6.2576, 4.1586, -6.2399], [4.227, 6.2399, -2.047], [6.2576, 6.2399, -4.1586], [6.243, 4.1586, -2.0803], [4.1579, 6.2399, 2.0799], [6.2399, 6.2399, 0.0228], [6.2406, 4.1564, 2.0799], [12.5468, -2.0799, -2.113], [6.2399, 6.2399, 4.1371], [-2.0769, 12.4785, -2.0797], [4.1589, 10.3779, -2.1019], [-2.0769, 2.0797, -12.4785], [6.243, 8.3212, -2.0803], [4.0906, 10.3734, 2.0799], [-2.0611, 2.0598, -8.3444], [6.2406, 8.3235, 2.0799], [12.4787, 2.0581, -2.0581], [-2.0611, 2.0598, -4.1354], [6.243, 8.3212, 6.2402], [8.3032, -2.0799, -2.1244], [10.4015, -2.0799, -4.1475], [2.0726, 4.1269, -10.4164], [8.3181, 2.0556, -2.0556], [10.3784, 2.0654, -4.1589], [10.3924, 0.0331, -2.0966], [8.3032, 2.1245, 2.0799], [10.3924, 2.0966, -0.0331], [2.1645, 8.6696, -6.2399], [8.3223, 6.2399, -2.0825], [2.0769, -2.0799, -12.4778], [10.3784, 4.159, -2.0654], [8.3181, 6.2399, 2.0799], [2.0704, -2.0799, -8.2899], [10.4015, 4.1475, 2.0799], [8.3223, 6.2399, 6.2423], [2.0704, -2.0799, -4.1899], [2.0585, 12.4788, -2.0947], [12.5468, 2.1131, 2.0799], [6.243, -6.2401, -8.3212], [6.2576, 8.3213, -6.2399], [-2.1807, 8.6169, -6.2399], [-4.1925, 4.0729, -8.407], [-4.1925, 4.0729, -4.0729], [-4.1925, 8.407, -4.0729], [-0.0061, 0.0089, -12.4709], [-0.0033, -0.0168, -8.3221], [-0.0033, -0.0168, -4.1577], [-0.006, 0.009, -0.0089], [0.019, 4.2487, -8.2312], [0.019, 4.2487, -4.2486], [-0.0033, 4.1577, 0.0168], [0.019, 8.2312, -4.2487], [-0.0033, 8.3221, 0.0169], [-0.0061, 12.4709, -0.009], [4.159, -4.1512, -8.318], [4.159, -4.1512, -4.1619], [4.159, -0.0086, -8.318], [4.159, -0.0086, -4.1618], [4.1273, 0.0872, -0.0872], [4.1785, 4.1553, -8.3245], [4.1785, 4.1554, -4.1553], [4.1589, 4.1619, 0.0086], [4.159, 4.1619, 4.1512], [4.1784, 8.3245, -4.1554], [4.159, 8.318, 0.0086], [4.159, 8.318, 4.1512], [8.3165, -4.1621, -4.1769], [8.3165, 0.0023, -4.1769], [8.3388, -0.0886, 0.0886], [8.3138, 4.1511, -4.1511], [8.3165, 4.1769, -0.0023], [8.3165, 4.1769, 4.1621], [12.4983, 0.0047, -0.0047], [-4.0305, 6.2399, -6.2399]]}}}, {"form": 2, "energy, eV": {"r²SCAN": 0.04, "PBEsol": 0.11, "RPBE": 0.0}, "in r²SCAN": {"parts": [{"part": "Lu interstitial", "neighbours": {"Al": "6 at 2.70"}}], "other atoms far off any site, with that distance": [["Al", 0.62], ["Al", 0.62], ["Al", 0.62], ["Al", 0.62], ["Al", 0.62], ["Al", 0.62]], "its vibrations' entropy over form 1's, with thermal expansion, in k": 0.3, "its share of these defects at 300 °C": 0.09}}, {"form": 3, "energy, eV": {"r²SCAN": 0.35, "PBEsol": 0.38, "RPBE": 0.35}, "in r²SCAN": {"parts": ["Lu on Al's site", {"part": "Al interstitial", "neighbours": {"Al": "1 at 2.56, 5 at 2.59 to 2.61"}}], "the parts' distances from each other, from an antisite's lattice site": [4.76]}}], "hops, with energies likewise": [{"hop": 1, "from form": 3, "to form": 3, "moves": ["Al goes 1.63 Å along about ⟨100⟩, from off the sites to Al's site", "Al goes 1.63 Å along about ⟨100⟩, from Al's site to off the sites"], "saddle, eV": {"r²SCAN": 0.52, "PBEsol": 0.49, "RPBE": 0.51}}, {"hop": 2, "from form": 2, "to form": 3, "moves": ["Al goes 2.22 Å along about ⟨101⟩, from Al's site to Al's site", "Al goes 2.1 Å along about ⟨001⟩, from Al's site to off the sites", "Lu goes 1.9 Å along about ⟨100⟩, from off the sites to Al's site"], "saddle, eV": {"r²SCAN": 0.65, "PBEsol": 0.67, "RPBE": 0.65}, "r²SCAN Vineyard prefactor from form 1, THz": 5.2}], "directions": {"in any direction": {"the hops in one period of r²SCAN's route, each in some orientation and sense": [2, 1, 2], "limiting hop": {"r²SCAN": 2, "PBEsol": 2, "RPBE": 2}, "migration barrier, eV": {"r²SCAN": 0.65, "PBEsol": 0.67, "RPBE": 0.65, "spread": "0.02 eV, or 3% of their mean size"}, "form 1 isn't on this route, whose barrier from its own lowest form is, in eV": {"r²SCAN": 0.61, "PBEsol": 0.56, "RPBE": 0.65}, "activation energy, with its formation, eV": {"r²SCAN": 4.38, "PBEsol": 4.32, "RPBE": 3.71, "spread": "0.67 eV, or 16% of their mean size"}, "r²SCAN migration volume": 1.1, "rates": {"r²SCAN unstable mode, i THz": 1.2, "r²SCAN Vineyard prefactor from form 1, in the fixed cell, THz": 5.2, "prefactor with thermal expansion, as used, THz": 7.0, "prefactor in a method with another limiting hop or lowest form, from r²SCAN's vibrations of those, with thermal expansion, as used, THz": {"RPBE": 5.4}, "log10 of the passages over one such saddle each way, per second, over the number of defects in the lowest form": {"100 °C": {"r²SCAN": 4.1, "PBEsol": 3.8, "RPBE": 4.0, "spread": 0.3}, "300 °C": {"r²SCAN": 7.1, "PBEsol": 7.0, "RPBE": 7.0, "spread": 0.1}, "400 °C": {"r²SCAN": 8.0, "PBEsol": 7.8, "RPBE": 7.9, "spread": 0.2}}}, "log10 of the defect's own diffusion coefficient at 300 °C, in cm²/s": {"r²SCAN": -8.2, "PBEsol": -8.3, "RPBE": -7.9}, "limiting saddle, in r²SCAN": {"moving atoms": [{"element": "Al", "off the straight line": 0.57, "neighbours": {"Al": "1 at 2.47, 2 at 2.54, 1 at 2.58, 1 at 2.81", "Lu": "1 at 2.89"}}, {"element": "Al", "off the straight line": 0.06, "neighbours": {"Al": "1 at 2.47, 4 at 2.58, 1 at 3.04", "Lu": "2 at 3.01, 2 at 3.06"}}, {"element": "Lu", "off the straight line": 0.07, "neighbours": {"Al": "1 at 2.77, 2 at 2.80, 1 at 2.84, 1 at 2.89, 1 at 3.31, 1 at 3.40", "Lu": "2 at 3.06, 2 at 3.14"}}], "structure": {"elements, in order": "Al96Lu33", "positions": [[-4.0623, 6.2399, -6.2348], [-2.1349, 6.2399, -8.7624], [-2.1079, 3.7961, -6.2158], [4.1474, -2.08, -10.3557], [-2.1136, 6.2399, -3.864], [-2.0922, 4.129, -2.0227], [4.1595, 2.0812, -10.3899], [-2.0682, 10.4327, -4.1049], [-2.0922, 8.3508, -2.0227], [-0.0033, 2.0451, -10.424], [2.0884, 2.0725, -12.4755], [2.0891, -0.0287, -10.4061], [-0.0186, 2.0098, -6.226], [2.0635, 2.0383, -8.3786], [2.0614, 0.0006, -6.2363], [-0.0253, 2.0598, -2.0587], [2.0569, 2.0433, -4.1485], [2.0864, 0.008, -2.061], [8.3218, -6.2604, -6.2196], [2.0899, 2.0423, 0.0688], [-6.2128, 8.2879, -6.2303], [2.0122, 6.24, -5.5242], [2.0053, 6.2399, -8.3365], [2.0073, 3.8345, -6.3287], [-0.2242, 6.2399, -1.896], [2.0743, 6.2399, -3.0511], [2.0571, 3.8981, -1.9716], [8.2977, -2.08, -6.2075], [2.0539, 6.2399, -0.0088], [2.0729, 4.1776, 2.1064], [-0.0253, 10.4199, -2.0587], [2.0569, 10.4365, -4.1485], [2.0571, 8.5817, -1.9716], [8.3218, 2.1005, -6.2196], [2.0899, 10.4375, 0.0688], [2.0729, 8.3021, 2.1064], [8.3093, 6.2399, -6.2362], [-6.2143, 6.2399, -8.2998], [2.1071, 12.5117, 2.0895], [4.1416, -2.0799, -6.2281], [6.2012, -2.08, -8.2321], [6.2227, -4.1716, -6.2189], [4.0891, -2.0799, -2.1234], [6.2238, -2.0799, -4.151], [-2.1031, 4.0928, -10.4669], [4.1665, 2.0764, -6.2293], [6.2278, 2.0946, -8.2964], [6.2227, 0.0117, -6.2189], [4.1672, 2.0848, -2.0854], [6.2039, 2.1236, -4.1701], [6.2167, 0.0671, -2.1471], [4.1337, 2.1182, 2.0956], [6.2191, 2.1494, -0.0278], [-2.108, 8.6836, -6.2157], [4.4647, 6.2398, -6.3136], [6.2616, 6.2399, -8.3659], [6.2443, 4.1369, -6.2281], [4.4224, 6.2399, -1.994], [6.2679, 6.2399, -4.1558], [6.236, 4.1541, -2.0974], [4.155, 6.2399, 2.1048], [6.2545, 6.2399, 0.0565], [6.2263, 4.1706, 2.097], [12.454, -2.08, -2.0724], [6.2248, 6.2399, 4.1775], [-2.0883, 12.4935, -2.0605], [4.1672, 10.395, -2.0854], [-2.1159, 2.0363, -12.4899], [6.236, 8.3256, -2.0974], [4.1337, 10.3615, 2.0956], [-2.1007, 2.0105, -8.3477], [6.2263, 8.3092, 2.097], [12.4794, 2.0788, -2.0701], [-2.0682, 2.0471, -4.1048], [6.2315, 8.3061, 6.2593], [8.3565, -2.08, -2.1186], [10.3878, -2.08, -4.1571], [2.0667, 4.16, -10.4071], [8.3165, 2.1149, -2.1041], [10.4082, 2.0874, -4.1556], [10.3865, -0.0001, -2.0873], [8.3012, 2.1502, 2.0938], [10.3834, 2.1217, -0.0588], [2.0073, 8.6454, -6.3287], [8.3141, 6.2399, -2.0858], [2.1074, -2.08, -12.4824], [10.409, 4.1886, -2.0863], [8.3085, 6.2399, 2.0929], [2.0743, -2.08, -8.3049], [10.3813, 4.1594, 2.0836], [8.3449, 6.2399, 6.261], [2.0683, -2.0799, -4.1682], [2.0863, 12.4718, -2.061], [12.4864, 2.0836, 2.0906], [6.2278, -6.2545, -8.2964], [6.2443, 8.3428, -6.2281], [-4.1353, 4.1583, -4.1518], [-4.1353, 8.3215, -4.1518], [0.0183, -0.01, -12.4827], [-0.0016, -0.0267, -8.3282], [-0.0057, -0.0312, -4.1339], [0.0088, -0.009, 0.0161], [-0.0563, 4.0735, -8.3989], [0.0512, 4.206, -4.1019], [-0.0173, 4.1257, 0.0699], [0.0512, 8.2738, -4.1019], [-0.0173, 8.3541, 0.0699], [0.0088, 12.4887, 0.0161], [4.1436, -4.1648, -8.2948], [4.1375, -4.1642, -4.175], [4.1436, 0.0049, -8.2948], [4.1375, 0.0043, -4.175], [4.2016, -0.0067, 0.0095], [4.1473, 4.1536, -8.3246], [4.046, 4.2527, -4.1701], [4.1506, 4.172, 0.025], [4.1495, 4.1727, 4.1821], [4.046, 8.227, -4.1701], [4.1506, 8.3078, 0.025], [4.1495, 8.3071, 4.1822], [8.3131, -4.1805, -4.1637], [8.3131, 0.0205, -4.1638], [8.2636, 0.0865, -0.0791], [8.3381, 4.1699, -4.1629], [8.3183, 4.1867, -0.0084], [8.3142, 4.1911, 4.186], [12.4672, 0.0063, -0.0047], [-0.7575, 6.2399, -6.3599], [-4.1182, 4.1666, -8.3104]]}}}}, "in a cell of 108 sites, which isn't used": {"effective formation energy, eV": {"r²SCAN": 3.69, "PBEsol": 3.62, "RPBE": 3.05}, "migration barrier, eV": {"in any direction": {"r²SCAN": 0.7, "PBEsol": 0.69, "RPBE": 0.65}}}, "for reference, copper's vacancy, calculated alike": {"migration barrier, eV": {"r²SCAN": 0.81, "PBEsol": 0.82, "RPBE": 0.69}, "activation energy, with its formation, eV": {"r²SCAN": 1.96, "PBEsol": 2.07, "RPBE": 1.68}}, "run_times": ["r²SCAN relaxation of the crystal, and its stresses in each functional, in our DFT code (4 atoms): 30 s on 16 vCPUs (AMD EPYC).", "r²SCAN relaxation in our DFT code (108 atoms): 10 s on 16 vCPUs (AMD EPYC).", "r²SCAN single point, with a search for lower electronic states, in our DFT code (108 atoms): 158 s on 16 vCPUs (AMD EPYC).", "PBEsol single point, with a search for lower electronic states, in our DFT code, 13 runs (108 to 129 atoms): 10 to 14 s each on one H200.", "RPBE single point, with a search for lower electronic states, in our DFT code, 13 runs (108 to 129 atoms): 10 to 18 s each on one H200.", "r²SCAN vibrations in our DFT code, 9 runs (108 to 129 atoms): 9 to 469 s each on one H200.", "search for forms and paths on a learned potential, 2 runs (109 to 129 atoms): 1,713 to 1,929 s each on 16 vCPUs (AMD EPYC).", "r²SCAN single points on proposed structures in our DFT code, 6 runs (109 to 129 atoms): 8 to 21 s each on one H200.", "r²SCAN relaxation in our DFT code, 15 runs (109 to 129 atoms): 8 to 13 s each on one H200.", "r²SCAN climbing-image elastic band in our DFT code, 14 runs (109 to 129 atoms): 18 to 46 s each on one H200.", "r²SCAN single point, with a search for lower electronic states, in our DFT code, 12 runs (109 to 129 atoms): 12 to 20 s each on one H200."]}